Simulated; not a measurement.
{"formula": "Y5In2Ge", "space_group": "I4/mcm", "property": "plasma frequency and Fermi velocity", "method": {"name": "r²SCAN", "program": "The DFT code and BoltzTraP2 26.3.1", "known_error": "In our tests on 28 metals, its plasma frequencies missed the measured ones by 13% in the median and were mostly too high, most of all in the magnets Fe and FeSn, at 1.7 and 2.6 times the measured."}, "notes": ["BoltzTraP2 interpolated the bands from 851 irreducible k-points. The sums over the Fermi surface are at 300 K, without spin–orbit coupling. The plasma frequency is Drude's, unscreened. All electrons are taken to have one mean free path λ, which isn't calculated. Correlations that make electrons heavier are left out.", "These are the figures of the magnetic order that is given, and can change much with that order."], "caution": "The crystal's structure or ground state is in some doubt; see the notes after the results.", "structure": {"cell": {"a": 7.951, "c": 14.029}, "sites": [["Y", "4c", 0, 0, 0], ["Y", "16l", 0.1646, 0.6646, 0.1531], ["In", "8h", 0.3699, 0.8699, 0], ["Ge", "4a", 0, 0, 0.25]], "relaxed_in": "r²SCAN", "starting_structure": "a guess, made by putting other elements into a known structure and scaling its cell"}, "values": {"plasma_frequency_eV": 1.62, "rms_fermi_velocity_1e5_m_per_s": 1.94, "resistivity_times_mean_free_path_1e-16_ohm_m2": 41.3, "lowest_plasma_frequency_eV": 1.61, "highest_plasma_frequency_eV": 1.62, "resistivity_times_mean_free_path_along_best_axis_1e-16_ohm_m2": 40.4, "resistivity_times_mean_free_path_along_worst_axis_1e-16_ohm_m2": 43.3, "spin_polarisation_of_current_percent": 19}, "ground_state": {"method": "r²SCAN", "program": "dft", "energy_above_hull_meV_per_atom": 105, "magnetic_order": "ferromagnetic", "kind_of_order_is_decided_in_this_method": false}, "notes_on_the_results": {"notes": ["The plasma frequency is 1.62 eV in the ab plane and 1.61 along c, with a root mean square of 1.62.", "The resistivity times λ is 40.4 × 10⁻¹⁶ Ω m² in the ab plane and 43.3 along c, with a harmonic mean of 41.3.", "The mean plasma frequency is 1.25 eV for the majority spin and 1.03 eV for the minority spin, which add in squares. In these sums the two spins have 0.60 and 0.14 states per eV and atom, with root-mean-square velocities of 1.66 and 2.85 × 10⁵ m/s. With one relaxation time, the current's spin polarisation is 19%, in favour of the majority spin.", "The remaining notes are on the crystal's structure and ground state.", "The magnetic order is undecided, since the lowest states are too close to rank with confidence. DFT often gives a metal weak moments that the real one lacks, so this one's may not be real."]}, "run_times": {"this_property": ["r²SCAN single point with band energies, 10 runs (16 atoms, 200 k-points, spin-polarised): from 37 s (bands at 66 k-points) to 3.3 min (bands at 426 k-points) on 16 vCPUs, summing to 17 min.", "BoltzTraP2, band interpolation and Boltzmann transport, 5 runs (16 atoms): from 3 s (23 bands, 27 irreducible k-points) to 12 s (24 bands, 851 irreducible k-points) on 4 vCPUs (Intel Xeon), summing to 29 s.", "Together these used 4.5 vCPU-hours."]}}